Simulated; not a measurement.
{"formula": "RbAgCmTe3", "space_group": "Cmcm", "property": "magnetic ground state among collinear orders", "method": {"name": "r²SCAN+rVV10", "program": "dft", "known_error": "On compounds of Ce, Yb and the actinides in our tests, it told rightly whether a magnet has a net moment or is an antiferromagnet in 29 of 41, and gave moments to 30 of 43 that have no magnetic order."}, "notes": ["The moments are spins alone, and a site's is that within a sphere whose radius is about 0.4 of its atom's shortest bond.", "A label such as Te1 counts that element's sites, in the structure's order.", "The values with spin–orbit coupling rest on a further run, with no atom moved and the spins started along c. All the others leave it out.", "Nearly all the compounds of Cm from which the hull is built are copies of like elements' compounds, so a missing competing phase is likelier than usual."], "caution": "Some of these results are doubtful; see the notes after them.", "structure": {"cell": {"a": 4.406, "b": 15.754, "c": 11.682}, "sites": [["Rb", "4c", 0, 0.2509, 0.25], ["Ag", "4c", 0, 0.5439, 0.25], ["Cm", "4a", 0, 0, 0], ["Te", "4c", 0, 0.9343, 0.25], ["Te", "8f", 0, 0.3649, 0.5475]], "relaxed_in": "r²SCAN+rVV10", "starting_structure": "a guess, made by putting other elements into a known structure and scaling its cell"}, "values": {"magnetic_order": "antiferromagnetic", "kind_of_order_is_decided_in_this_method": false, "net_moment_μB_per_formula_unit": 0.0, "site_moments_μB": {"Ag": [0.05, -0.05], "Cm": [6.79, -6.79], "Te1": [0.1, -0.1], "Te2": [0.12, -0.12]}, "with_spin_orbit": {"sizes_of_spin_moments_μB": {"Cm": 6.63}}, "without_it_on_the_same_k_points": {"sizes_of_spin_moments_μB": {"Cm": 6.79}}, "list_of_orders": [{"order": "parallel spins", "energy_meV_per_magnetic_atom": 0}, {"order": "the ground state's order (spins opposed in none of the Cm–Cm pairs at 4.39 Å, none at 5.76 Å and all at 8.34 Å)", "energy_meV_per_magnetic_atom": 3.2}, {"order": "spins opposed in half of the Cm–Cm pairs at 4.39 Å, none at 5.76 Å and 1/4 at 8.34 Å", "energy_meV_per_magnetic_atom": 5.6}, {"order": "spins opposed in none of the Cm–Cm pairs at 4.39 Å, half at 5.76 Å and none at 8.34 Å", "energy_meV_per_magnetic_atom": 12.1}, {"order": "spins opposed in all of the Cm–Cm pairs at 4.39 Å, none at 5.76 Å and half at 8.34 Å", "energy_meV_per_magnetic_atom": 20}]}, "ground_state": {"method": "r²SCAN+rVV10", "program": "dft", "energy_above_hull_meV_per_atom": 58}, "notes_on_the_results": {"notes": ["By their coarse meshes of k-points, the list's energies can be several meV off.", "The magnetic order is undecided, since the lowest states are too close to rank with confidence. One of them has a net moment of 6.3 μB per formula unit, and the values are for another. Spins are parallel out to 7.32 Å, and opposed in all of the Cm–Cm pairs at 8.18 Å and in none at 8.81 Å. The spins form alternating (010) layers, 7.9 Å apart. The pairs that Te bridges at over 140° are Cm–Te–Cm at 5.84 Å (141°), all parallel.", "This is the lowest state found from ten collinear starts. The list's distances and energies, per Cm, are from rougher runs with fewer k-points, on the structure relaxed from parallel spins. With the two compared states relaxed and with the full k-points, this state lies 2.9 meV per Cm below parallel spins. The list leaves out further states, from +16.7 up.", "r²SCAN+rVV10 can choose the wrong magnetic order in a metal."]}}